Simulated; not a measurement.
{"formula": "Ba3AgNbS6", "space_group": "R-3c", "property": "effective masses", "method": {"name": "r²SCAN+rVV10 without spin–orbit coupling or phonons, as the bare bands' conductivity masses, averaged over each edge's carriers at 300 K", "program": "The DFT code and BoltzTraP2 26.3.1", "known_error": "In our tests against HSE06 with spin–orbit coupling, r²SCAN's mean masses were 8% off for the electrons of 12 semiconductors and 13% off for the holes of nine, which were mostly too light."}, "notes": ["A carrier's mass is the harmonic mean over directions.", "The distance to the next band is the least at one k-point, among the states within 0.1 eV of the edge.", "Coordinates of k are in the reciprocal axes of the conventional cell.", "The remaining notes are on the crystal's structure and ground state.", "r²SCAN+rVV10 puts Cu's and Ag's filled d levels too high, so such a compound's gap is typically 0.6 to 1.1 eV too narrow, and can close."], "structure": {"cell": {"a": 11.91, "c": 13.754}, "sites": [["Ag", "6a", 0, 0, 0.25], ["Ba", "18e", 0.3728, 0, 0.25], ["Nb", "6b", 0, 0, 0], ["S", "36f", 0.025, 0.179, 0.3937]], "relaxed_in": "r²SCAN+rVV10", "starting_structure": "a guess, made by putting other elements into another crystal's structure, and relaxing or resizing it with learned potentials"}, "values": {"electron_mass_mₑ": 0.85, "electron_masses_by_direction_mₑ": {"in the ab plane": 1.4, "along c": 0.47}, "electron_density_of_states_mass_mₑ": 1.5, "effective_density_of_conduction_states_at_300_K_per_cm3": 4.6e+19, "conduction_bottom_at": "Γ", "distance_to_the_next_conduction_band_eV": 0.0, "hole_mass_mₑ": 1.9, "hole_masses_by_direction_mₑ": {"in the ab plane": 3.4, "along c": 0.99}, "hole_density_of_states_mass_mₑ": 5.7, "effective_density_of_valence_states_at_300_K_per_cm3": 3.4e+20, "valence_top_at": "zone-boundary point k = (0.5, 0.5, 0)", "distance_to_the_next_valence_band_eV": 0.0}, "ground_state": {"method": "r²SCAN+rVV10", "program": "dft", "energy_above_hull_meV_per_atom": 0, "magnetic_order": "none"}, "notes_on_the_results": {"notes": ["Two bands meet at the conduction bottom."]}, "run_times": {"this_property": ["r²SCAN+rVV10 single point with band energies, 6 runs (22 atoms, 54 k-points): from 13 s (bands at 16 k-points) to 51 s (bands at 320 k-points) on 16 vCPUs (AMD EPYC), summing to 3.8 min.", "BoltzTraP2, band interpolation and Boltzmann transport (22 atoms, 8 bands, 498 irreducible k-points): 8 s on 4 vCPUs (AMD EPYC).", "Together these used 61 vCPU-minutes."]}}